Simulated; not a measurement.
{"material": "Fd-3m Ge(100) on R-3m KLaS₂(10-14)", "family": "junctions of semiconductors and insulators", "design": {"substrate": "KLaS2", "film": "Ge", "fit": 1}, "method": "One abrupt interface between two stoichiometric slabs in vacuum, at 0 K, with the film strained to the substrate. Indices are on the axes of each space group's standard setting. Each crystal was relaxed beforehand in r²SCAN+rVV10 in VASP. The learned potential PET-MAD ranked its faces and endings, and with D3 chose the arrangement, and but for magnetic metals and some other magnets set the film's thinning and inner displacements and each slab's far face, which DFT holds as they are. r²SCAN+rVV10 in our DFT code (PAW, 480 eV, dipole correction) relaxed up to 6 Å on each side of the interface, and the same atoms of each slab alone, for up to three pairs of endings. The values are those of the pair with the highest work of separation less the cost of its two cuts, which is the potential's less what the bare slabs gain in DFT. A further search with PET-MAD and D3 then tried the film's other turns and mirror images, with the endings that had ranked first. The best placing of each was relaxed in the same way. They're ranked against single points of the first search's leading pair on that build, whose relaxed bare substrate they use where they share it. Another orientation is ranked by its joined cell's energy, as far as that holds with and without the change in the bare film's. A lead of under 0.05 J/m² counts as a tie, or under 0.2 where a cell has rearranged. Band edges are those of the unstrained bulk crystals in HSE06, plus any spin–orbit shift, lined up by the atoms' potentials in each slab's middle, and followed to the interface along any field there. The spin–orbit shifts of KLaS₂ and Ge are from r²SCAN in VASP.", "check_against_measurements": {"summary": "The valence offsets were compared with published measurements on 103 pairs, whatever face was measured, and the conduction offsets on 40, many of them derived from measured gaps. They were 0.91 and 0.93 eV off (root mean square). Half of the valence offsets were within 0.38 eV, but 19 missed by over 1 eV, and the worst by 3.9 eV. Sorted afterwards, those with a face that is said to be made neutral by a partly filled plane, or with a warning of a field, did no better than predicting no change, and those with a gap of over 6 eV were about 1.2 eV off. The work and the dipole are unchecked. About a fifth of the library was added after this comparison: most of its magnets, ordered alloys and semimetals, every crystal of over 24 atoms, and those with Pr, Nd or a noble gas.", "properties": {"valence offset": {"bar": "missed, with a mean error in a change of 0.92 eV, against a bar of 0.35 and 1.76 for predicting no change", "least_change_taken_as_resolved": "0.95 eV"}, "conduction offset": {"bar": "missed, with a mean error in a change of 0.70 eV, against a bar of 0.35 and 1.42 for predicting no change", "least_change_taken_as_resolved": "0.95 eV"}}}, "known_limit": "Our DFT code often warns that a k-mesh, which is shifted off Γ, lacks the crystal's symmetry. For 107 bulk crystals with that warning, the HSE06 gaps were within 0.1 eV of VASP's. Its effect on the slabs is untested.", "warnings": ["Nothing tests how far the two crystals would react in time, or whether this interface could be grown. Other faces, endings or oxygen contents can give very different values."], "caution": "Some of these results are doubtful; see the notes after them.", "substrate": {"formula": "KLaS2", "space_group": "R-3m", "lattice_lengths_A": [4.272, 4.272, 21.785], "face": "(10-14)", "cells_in_the_ending": 1, "outer_planes_before_relaxing": "KLaS, S at 0.3 Å", "on_the_relaxed_bare_face": "each element's outermost atom lies at a depth of 0.0 Å for S, 0.0 Å for K and 0.2 Å for La", "hse06_gap_eV": 3.45, "r2scan_rvv10_gap_without_spin_orbit_coupling_eV": 2.95, "spin_orbit_coupling_included": true, "bare_ionisation_energy_eV": 5.45, "bare_electron_affinity_eV": 2.01}, "film": {"formula": "Ge", "space_group": "Fd-3m", "lattice_lengths_A": [5.658, 5.658, 5.658], "face": "(100)", "cells_in_the_ending": 1, "outer_planes_before_relaxing": "Ge, Ge at 1.4 Å, Ge at 2.8 Å", "note": "The lattice lengths are the unstrained crystal's, and the bare levels the strained film's.", "hse06_gap_eV": 0.67, "r2scan_rvv10_gap_without_spin_orbit_coupling_eV": 0.44, "spin_orbit_coupling_included": true, "bare_ionisation_energy_eV": 4.44, "bare_electron_affinity_eV": 3.77}, "fit": "5 cells of Ge(100) on 2 of KLaS₂(10-14), with [03-1] along [1-210], in 75.0 Å² and 138 atoms; the film is strained by −1.9% and −4.5% in the plane and +3.0% along its normal", "values": {"valence_offset_eV": 2.6, "conduction_offset_eV": -0.17, "work_of_separation_J_per_m2": 0.71, "shortest_distance_across_A": 2.41, "interface_dipole_eV": 1.59, "alignment": "straddling (type I), with the lower conduction edge in Ge and the higher valence edge in Ge"}, "standard_errors": {"work_of_separation_J_per_m2": 0.03, "valence_offset_eV": 0.24, "conduction_offset_eV": 0.24, "interface_dipole_eV": 0.21, "shortest_distance_across_A": 0.01}, "definitions": {"valence_offset_eV": "The film's valence edge less the substrate's.", "conduction_offset_eV": "The film's conduction edge less the substrate's.", "work_of_separation_J_per_m2": "The energy to part the interface into two relaxed slabs, with the film still strained.", "shortest_distance_across_A": "The shortest distance between an atom of the substrate and one of the film.", "interface_dipole_eV": "How far joining raises the film's levels against the substrate's, from where a common vacuum level puts them.", "standard_errors": "Rough allowances for tied endings, a field in a slab, charge in r²SCAN's bands or a semimetal's gap on the k-mesh. They aren't statistical, and leave out the method's own error."}, "search": ["the learned potential PET-MAD, with D3's dispersion, relaxed 32 placings in its first search and 32 more in its further one, and has a work of separation of 0.72 J/m² for the reported placing", "KLaS₂ ends, before relaxing and in one cell of its face, in KLaS, S at 0.3 Å", "Ge ends, before relaxing and in one cell of its face, in Ge, Ge at 1.4 Å, Ge at 2.8 Å", "the far face of Ge, away from the interface, is capped with hydrogen, which the count of atoms includes"], "other_endings": ["in the same functional, on the earlier build, with the film's [031] along the substrate's [1-210], which ranks 0.06 J/m² behind: valence offset +2.13 eV, conduction offset −0.64 eV and work of separation 0.65 J/m², with Ge–S nearest across (its joined cell's furthest atom, of Ge, moved 0.91 Å; less sure, for a field in a slab, next to no gap in the joined cell and states deep in a bare slab's gap)"], "bonding": "shortest distance across 2.41 Å (Ge–S, the film's atom first); contacts within 1.17 times their covalent radii and 0.7 Å of both atoms' shortest: Ge–S 2.7 per nm² at 2.41–2.51 Å, Ge–La 2.7 per nm² at 3.04 Å, Ge–K 4.0 per nm² at 3.16–3.63 Å", "structure": {"cell_A": [[8.544, 0.0, 0.0], [0.0, 8.779, 0.0], [0.0, 0.0, 56.0]], "symbols": "S K La S S K La S S K La S S K La S S K La S S K La S S K La S S K La S S K La S S K La S S K La S S K La S Ge Ge Ge Ge Ge Ge Ge Ge Ge Ge Ge Ge Ge Ge Ge Ge H H Ge Ge Ge Ge Ge Ge Ge Ge Ge Ge Ge Ge Ge Ge Ge Ge H H Ge Ge Ge Ge Ge Ge Ge Ge Ge Ge Ge Ge Ge Ge Ge Ge H H Ge Ge Ge Ge Ge Ge Ge Ge Ge Ge Ge Ge Ge Ge Ge Ge H H Ge Ge Ge Ge Ge Ge Ge Ge Ge Ge Ge Ge Ge Ge Ge Ge H H", "substrate_atoms": 48, "positions_from_the_learned_potential_A": [[0.0, 0.87, 7.54], [2.14, 7.2, 7.59], [2.14, 2.69, 7.78], [8.54, 4.71, 7.82], [2.13, 2.88, 10.58], [8.54, 0.46, 10.7], [8.54, 4.88, 10.68], [2.13, 6.84, 10.84], [0.0, 4.97, 13.59], [2.14, 2.54, 13.75], [2.14, 6.93, 13.75], [0.0, 0.12, 13.9], [2.14, 7.05, 16.65], [0.0, 4.62, 16.81], [0.0, 0.23, 16.81], [2.14, 2.2, 16.96], [8.53, 0.33, 19.73], [2.11, 6.72, 19.92], [2.15, 2.31, 19.85], [0.01, 4.3, 20.11], [2.21, 2.3, 22.64], [8.27, 8.78, 23.17], [0.08, 4.1, 23.04], [2.17, 6.19, 23.63], [4.27, 0.87, 7.54], [6.41, 7.2, 7.59], [6.41, 2.69, 7.78], [4.27, 4.71, 7.82], [6.41, 2.88, 10.58], [4.27, 0.46, 10.7], [4.27, 4.88, 10.68], [6.4, 6.84, 10.84], [4.27, 4.97, 13.59], [6.41, 2.54, 13.75], [6.41, 6.93, 13.75], [4.27, 0.12, 13.9], [6.41, 7.05, 16.65], [4.27, 4.62, 16.81], [4.27, 0.23, 16.81], [6.41, 2.2, 16.96], [4.29, 0.31, 19.71], [6.44, 6.7, 19.81], [6.41, 2.33, 19.85], [4.27, 4.34, 20.08], [6.36, 2.37, 22.64], [4.14, 8.64, 22.89], [4.29, 4.26, 23.02], [6.56, 5.97, 23.91], [0.97, 0.27, 47.5], [2.68, 1.14, 46.07], [3.54, 8.16, 44.64], [1.83, 7.29, 43.17], [0.97, 0.26, 41.73], [7.8, 8.16, 40.26], [0.11, 6.41, 38.81], [1.82, 7.29, 37.35], [0.97, 0.26, 35.9], [2.68, 1.14, 34.43], [3.53, 8.16, 32.99], [1.82, 7.29, 31.52], [0.9, 0.23, 30.08], [2.59, 1.07, 28.61], [3.5, 8.17, 27.05], [1.61, 7.72, 25.5], [1.55, 8.03, 48.46], [0.38, 1.3, 48.44], [6.1, 7.29, 47.5], [7.81, 8.16, 46.07], [0.12, 6.41, 44.64], [6.95, 5.53, 43.17], [6.09, 7.29, 41.73], [4.38, 6.41, 40.26], [5.24, 4.65, 38.81], [6.95, 5.53, 37.35], [6.09, 7.29, 35.9], [7.8, 8.16, 34.43], [0.11, 6.41, 32.99], [6.95, 5.53, 31.52], [6.1, 7.29, 30.02], [7.79, 8.17, 28.5], [0.23, 6.41, 27.07], [7.19, 4.91, 25.93], [6.67, 6.27, 48.46], [5.51, 8.33, 48.44], [2.68, 5.54, 47.5], [4.39, 6.41, 46.07], [5.24, 4.65, 44.64], [3.53, 3.78, 43.17], [2.68, 5.53, 41.73], [0.97, 4.65, 40.26], [1.82, 2.9, 38.81], [3.53, 3.77, 37.35], [2.68, 5.53, 35.9], [4.38, 6.41, 34.43], [5.24, 4.65, 32.99], [3.53, 3.77, 31.52], [2.74, 5.56, 30.08], [4.39, 6.43, 28.52], [5.18, 4.51, 27.23], [3.79, 3.1, 25.79], [3.25, 4.51, 48.46], [2.09, 6.57, 48.44], [7.81, 3.78, 47.5], [0.97, 4.65, 46.07], [1.83, 2.9, 44.64], [0.12, 2.02, 43.17], [7.8, 3.78, 41.73], [6.09, 2.9, 40.26], [6.95, 1.14, 38.81], [0.11, 2.02, 37.35], [7.8, 3.78, 35.9], [0.97, 4.65, 34.43], [1.82, 2.9, 32.99], [0.11, 2.02, 31.52], [7.88, 3.81, 30.1], [1.06, 4.69, 28.6], [1.8, 2.87, 27.17], [8.41, 2.51, 25.68], [8.38, 2.76, 48.46], [7.22, 4.82, 48.44], [4.39, 2.03, 47.5], [6.1, 2.9, 46.07], [6.95, 1.14, 44.64], [5.24, 0.26, 43.17], [4.38, 2.02, 41.73], [2.68, 1.14, 40.26], [3.53, 8.16, 38.81], [5.24, 0.26, 37.35], [4.38, 2.02, 35.9], [6.09, 2.9, 34.43], [6.95, 1.14, 32.99], [5.24, 0.26, 31.52], [4.33, 1.98, 30.09], [6.12, 2.9, 28.77], [6.91, 1.27, 27.18], [5.01, 0.83, 25.74], [4.96, 1.0, 48.46], [3.8, 3.06, 48.44]], "relaxed_positions_A": [[0.0, 0.87, 7.54], [2.14, 7.2, 7.59], [2.14, 2.69, 7.78], [8.54, 4.71, 7.82], [2.13, 2.88, 10.58], [8.54, 0.46, 10.7], [8.54, 4.88, 10.68], [2.13, 6.84, 10.84], [0.0, 4.97, 13.59], [2.14, 2.54, 13.75], [2.14, 6.93, 13.75], [0.0, 0.12, 13.9], [2.14, 7.05, 16.65], [0.0, 4.62, 16.81], [0.0, 0.23, 16.81], [2.14, 2.2, 16.96], [8.53, 0.33, 19.71], [2.11, 6.72, 19.96], [2.14, 2.31, 19.85], [-0.01, 4.29, 20.12], [2.2, 2.32, 22.62], [8.4, 8.79, 22.98], [0.05, 4.12, 23.04], [2.12, 6.23, 23.52], [4.27, 0.87, 7.54], [6.41, 7.2, 7.59], [6.41, 2.69, 7.78], [4.27, 4.71, 7.82], [6.41, 2.88, 10.58], [4.27, 0.46, 10.7], [4.27, 4.88, 10.68], [6.4, 6.84, 10.84], [4.27, 4.97, 13.59], [6.41, 2.54, 13.75], [6.41, 6.93, 13.75], [4.27, 0.12, 13.9], [6.41, 7.05, 16.65], [4.27, 4.62, 16.81], [4.27, 0.23, 16.81], [6.41, 2.2, 16.96], [4.28, 0.31, 19.72], [6.42, 6.69, 19.85], [6.39, 2.31, 19.87], [4.27, 4.33, 20.06], [6.32, 2.33, 22.68], [4.18, 8.74, 23.15], [4.27, 4.29, 22.97], [6.53, 6.04, 23.85], [1.02, 0.26, 47.48], [2.73, 1.13, 46.05], [3.59, 8.15, 44.61], [1.87, 7.27, 43.15], [1.02, 0.25, 41.7], [7.85, 8.15, 40.24], [0.16, 6.39, 38.79], [1.87, 7.27, 37.32], [1.02, 0.25, 35.88], [2.72, 1.13, 34.41], [3.58, 8.15, 32.97], [1.87, 7.27, 31.5], [0.97, 0.21, 30.07], [2.63, 1.09, 28.57], [3.41, 8.03, 27.02], [1.52, 7.74, 25.44], [1.6, 8.01, 48.44], [0.43, 1.29, 48.42], [6.15, 7.28, 47.48], [7.86, 8.15, 46.05], [0.17, 6.39, 44.61], [7.0, 5.52, 43.15], [6.14, 7.27, 41.7], [4.43, 6.39, 40.24], [5.29, 4.64, 38.79], [7.0, 5.52, 37.32], [6.14, 7.27, 35.88], [7.85, 8.15, 34.41], [0.16, 6.39, 32.97], [7.0, 5.52, 31.5], [6.15, 7.28, 30.02], [7.85, 8.12, 28.52], [0.24, 6.39, 27.06], [7.2, 4.95, 25.89], [6.72, 6.26, 48.44], [5.56, 8.31, 48.42], [2.73, 5.52, 47.48], [4.44, 6.39, 46.05], [5.29, 4.64, 44.61], [3.58, 3.76, 43.15], [2.72, 5.52, 41.7], [1.02, 4.64, 40.24], [1.87, 2.88, 38.79], [3.58, 3.76, 37.32], [2.72, 5.52, 35.88], [4.43, 6.39, 34.41], [5.29, 4.64, 32.97], [3.58, 3.76, 31.5], [2.77, 5.55, 30.07], [4.44, 6.41, 28.54], [5.22, 4.52, 27.22], [3.73, 3.23, 25.77], [3.3, 4.5, 48.44], [2.14, 6.56, 48.42], [7.86, 3.77, 47.48], [1.02, 4.64, 46.05], [1.88, 2.88, 44.61], [0.17, 2.01, 43.15], [7.85, 3.76, 41.7], [6.14, 2.88, 40.24], [7.0, 1.13, 38.79], [0.16, 2.0, 37.32], [7.85, 3.76, 35.88], [1.02, 4.64, 34.41], [1.87, 2.88, 32.97], [0.16, 2.0, 31.5], [7.93, 3.81, 30.09], [1.09, 4.69, 28.6], [1.76, 2.88, 27.15], [8.41, 2.5, 25.61], [8.43, 2.74, 48.44], [7.27, 4.8, 48.42], [4.44, 2.01, 47.48], [6.15, 2.88, 46.05], [7.0, 1.13, 44.61], [5.29, 0.25, 43.15], [4.43, 2.01, 41.7], [2.72, 1.13, 40.24], [3.58, 8.15, 38.79], [5.29, 0.25, 37.32], [4.43, 2.01, 35.88], [6.14, 2.88, 34.41], [7.0, 1.13, 32.97], [5.29, 0.25, 31.5], [4.38, 1.98, 30.06], [6.16, 2.93, 28.77], [7.05, 1.26, 27.22], [4.82, 1.1, 26.38], [5.01, 0.99, 48.44], [3.85, 3.05, 48.42]], "largest_force_eV_per_A": 0.074}, "notes_on_the_results": {"warnings": ["Alone, the slab of Ge has states deep in its gap, as a face that isn't fully reconstructed does. Its bare levels, the dipole and the work may therefore be far from a real surface's, and so may the line-up where the crystals hardly bond.", "The joined cell has rearranged, moving an atom of Ge in Ge by 1.2 Å, and another search could end elsewhere.", "Alone, the slab of Ge has rearranged, moving an atom of Ge by 1.2 Å. Its bare levels are that slab's, and the work is measured against it.", "Another arrangement ties with the reported one, so its values could have come first.", "The comparison with measurements was made on an earlier build than this pair's runs, and wasn't repeated on theirs."]}, "run_times": ["structure search with the learned potential PET-MAD and D3 (138 atoms): 279 s on 16 vCPUs (AMD EPYC).", "r²SCAN+rVV10 potentials and edges of a bulk crystal in our DFT code, 2 runs (2 to 4 atoms): 3 to 7 s each on 16 vCPUs (AMD EPYC).", "HSE06 band edges of a bulk crystal in our DFT code, 2 runs (2 to 4 atoms): 4 to 8 s each on 16 vCPUs (AMD EPYC).", "r²SCAN+rVV10 relaxation of a slab in our DFT code, 3 runs (48 to 138 atoms): 36 to 267 s each on 16 vCPUs (AMD EPYC, Intel Xeon).", "r²SCAN+rVV10 single point of a slab in our DFT code (138 atoms): 161 s on 60 vCPUs (Intel Xeon).", "r²SCAN+rVV10 single point of a slab in our DFT code, 2 runs (48 to 90 atoms): 43 to 105 s each on 16 vCPUs (AMD EPYC).", "structure search with the learned potential PET-MAD and D3 (138 atoms): 253 s on 16 vCPUs (AMD EPYC).", "r²SCAN+rVV10 single point of a slab in our DFT code, 2 runs (138 atoms): 224 to 408 s each on 32 vCPUs (Intel Xeon).", "r²SCAN+rVV10 single point of a slab in our DFT code (48 atoms): 110 s on 8 vCPUs (Intel Xeon).", "r²SCAN+rVV10 single point of a slab in our DFT code, 2 runs (90 atoms): 76 to 85 s each on 16 vCPUs (AMD EPYC).", "potentials and band edges of a bulk crystal in our DFT code, in r²SCAN+rVV10, 2 runs (2 to 4 atoms): 6 to 7 s each on 16 vCPUs (AMD EPYC, Intel Xeon).", "r²SCAN+rVV10 relaxation of a slab in our DFT code (138 atoms): 332 s on 32 vCPUs (Intel Xeon).", "r²SCAN+rVV10 relaxation of a slab in our DFT code (90 atoms): 101 s on 16 vCPUs (Intel Xeon).", "HSE06 band edges of KLaS₂, at listed points and over the zone, in our DFT code (4 atoms): 11 s on 16 vCPUs (Intel Xeon).", "HSE06 band edges of Ge, at listed points and over the zone, in our DFT code (2 atoms): 8 s on 16 vCPUs (AMD EPYC)."]}